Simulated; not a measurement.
{"series": "The slip by 1/6[1 1 -2] on (1 1 1) in fcc Ag, by biaxial strain", "what_changes": "the biaxial strain", "about": "These values are gathered from the members' own records, and the series may have further members that aren't given here. A pair of members is compared in the methods that have both. The methods disagree on it if two put it in opposite orders, each by more than any stated margin, and it's otherwise too close to tell if one is within that margin. Signs are counted likewise. A percentage is null where the mean size is within the margin. Agreement between methods doesn't show that they're right.", "quantities": [{"quantity": "the highest energy on the straight path, in mJ/m²", "methods_and_checks": [{"for": ["−2% of biaxial strain", "+2% of biaxial strain"], "about": "r²SCAN relaxed a member in the DFT code, with plane waves and PAW, and any other functional is a single point on that structure, scaled to its own volume but for HSE06 and TASK. The strain lies in the fault's plane, and the crystal is free along the normal. The energy of slip hasn't been checked against measurements. The effect of strain or of carriers hasn't been checked against measurements."}, {"for": ["none"], "about": "r²SCAN relaxed a member in the DFT code, with plane waves and PAW, and any other functional is a single point on that structure, scaled to its own volume but for HSE06 and TASK. The energy of slip hasn't been checked against measurements."}], "members": [{"member": "−2% of biaxial strain", "r2SCAN": 91.3, "PBEsol": 106.0, "RPBE": 74.9, "LDA": 113.0}, {"member": "none", "r2SCAN": 103.0, "PBEsol": 121.0, "RPBE": 83.8, "LDA": 131.0}, {"member": "+2% of biaxial strain", "r2SCAN": 118.0, "PBEsol": 141.0, "RPBE": 93.9, "LDA": 155.0}], "agreement": {"margin": 5.0, "all methods": {"on_each_member's_sign": {"agree": 3, "disagree": 0}, "on_each_pair's_order": {"agree": 3, "disagree": 0}}, "PBEsol against r2SCAN": {"on_each_member's_sign": {"agree": 3, "disagree": 0}, "on_each_pair's_order": {"agree": 3, "disagree": 0}, "mean_difference": 18.6, "mean_absolute_difference_as_percent_of_the_mean_size": 17.8, "mean_absolute_difference_in_changes_between_members_as_percent_of_their_mean_size": 31.1}, "RPBE against r2SCAN": {"on_each_member's_sign": {"agree": 3, "disagree": 0}, "on_each_pair's_order": {"agree": 3, "disagree": 0}, "mean_difference": -19.9, "mean_absolute_difference_as_percent_of_the_mean_size": 19.1, "mean_absolute_difference_in_changes_between_members_as_percent_of_their_mean_size": 28.8}, "LDA against r2SCAN": {"on_each_member's_sign": {"agree": 3, "disagree": 0}, "on_each_pair's_order": {"agree": 3, "disagree": 0}, "mean_difference": 28.9, "mean_absolute_difference_as_percent_of_the_mean_size": 27.8, "mean_absolute_difference_in_changes_between_members_as_percent_of_their_mean_size": 57.3}}}]}